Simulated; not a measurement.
{"series": "Adsorption of HfCl4 on bare oxides", "what_changes": "the oxide", "about": "These values are gathered from the members' own records, and the series may have further members that aren't given here. A pair of members is compared in the methods that have both. The methods disagree on it if two put it in opposite orders, each by more than any stated margin, and it's otherwise too close to tell if one is within that margin. Signs are counted likewise. A percentage is null where the mean size is within the margin. Agreement between methods doesn't show that they're right.", "quantities": [{"quantity": "adsorption energy, in eV", "methods_and_checks": ["Plane-wave PAW DFT, with one adsorbate in a periodic slab's cell. A learned potential proposed the poses, r²SCAN+rVV10 relaxed the best, and the other functionals took its lowest structure, which they relaxed again on metals and left as it was elsewhere, so another form may be lower in them. Each value is for the lowest structure found in which the adsorbate stays whole, counted from the clean slab and the free adsorbate, and is negative for binding. A member that reacted in every start, or in effect in its lowest structure, is missing. Reactions weren't searched for and no barrier was calculated, so a member with no remark on a lower product may be only metastable too. Members can also differ in their cell, as each one's coverage shows, and unlike surfaces in their slab's thickness and in how fully they're ended."], "members": [{"member": "bare MgO(100)", "note": "0.7 per nm²; Hf bonded to the surface's O at 1.92 Å, with 1 Mg–O bond of the slab opened; its class is unchecked against measurements", "r²SCAN+rVV10": -2.46, "rev-vdW-DF2": -2.03, "RPBE-D3": -2.16, "HSE06-D3": -2.95, "ωB97M-V": -2.57}, {"member": "bare α-Al₂O₃(0001)", "note": "0.7 per nm²; Hf bonded to the surface's O at 2.07 Å; the search also met a lower product of a reaction, at -4.51 eV in r²SCAN+rVV10; its class is unchecked against measurements", "r²SCAN+rVV10": -4.37, "rev-vdW-DF2": -3.95, "RPBE-D3": -3.69, "HSE06-D3": -4.61, "ωB97M-V": -4.49}, {"member": "bare α-quartz SiO₂(0001), closed by siloxane bridges", "note": "0.7 per nm²; no bond to the surface; its class is unchecked against measurements", "r²SCAN+rVV10": -0.39, "rev-vdW-DF2": -0.34, "RPBE-D3": -0.42, "HSE06-D3": -0.56, "ωB97M-V": -0.44}, {"member": "bare anatase TiO₂(101)", "note": "0.9 per nm²; Hf bonded to the surface's O at 2.07 Å; its class is unchecked against measurements", "r²SCAN+rVV10": -2.64, "rev-vdW-DF2": -2.09, "RPBE-D3": -1.55, "HSE06-D3": -2.9, "ωB97M-V": -2.72}, {"member": "bare NiO(100)", "note": "0.7 per nm²; Hf bonded to the surface's O at 1.92 Å; its class is unchecked against measurements", "r²SCAN+rVV10": -2.96, "rev-vdW-DF2": -2.65, "RPBE-D3": -2.3, "HSE06-D3": -2.94}, {"member": "bare Cu₂O(111)", "note": "0.8 per nm²; Hf bonded to the surface's O at 1.88 Å, with 1 Hf–Cl bond much stretched, with 2 Cu–O bonds of the slab opened; counted from another form of the clean slab, 0.11 eV below its first in r²SCAN+rVV10; on a denser k-mesh than usual; this state may have a partly filled band, so its energy may depend more than usual on the coverage; its class is unchecked against measurements; its own record has a doubt", "r²SCAN+rVV10": -3.86, "rev-vdW-DF2": -3.24, "RPBE-D3": -3.38}, {"member": "bare wurtzite ZnO(10-10)", "note": "0.7 per nm²; Hf bonded to the surface's O at 2.02 Å; its class is unchecked against measurements", "r²SCAN+rVV10": -4.05, "rev-vdW-DF2": -3.44, "RPBE-D3": -3.36, "HSE06-D3": -4.24, "ωB97M-V": -4.22}, {"member": "bare β-Ga₂O₃(010)", "note": "0.7 per nm²; Hf bonded to the surface's O at 2.06 Å, with 1 Ga–O bond of the slab opened; counted from a metastable form of the clean slab; the search also met a lower product of a reaction, at -4.47 eV in r²SCAN+rVV10; its class is unchecked against measurements", "r²SCAN+rVV10": -3.89, "rev-vdW-DF2": -3.36, "RPBE-D3": -2.99, "HSE06-D3": -4.04, "ωB97M-V": -4.02}, {"member": "bare bixbyite Y₂O₃(111)", "note": "0.5 per nm²; Hf bonded to the surface's O at 1.88 Å; the search also met a lower product of a reaction, at -5.44 eV in r²SCAN+rVV10; its class is unchecked against measurements", "r²SCAN+rVV10": -3.87, "rev-vdW-DF2": -3.41, "RPBE-D3": -3.24, "HSE06-D3": -4.14, "ωB97M-V": -4.02}, {"member": "bare monoclinic ZrO₂(-111)", "note": "0.8 per nm²; Hf bonded to the surface's O at 1.99 Å, with 1 Hf–Cl bond much stretched; its class is unchecked against measurements; its own record has a doubt", "r²SCAN+rVV10": -3.42, "rev-vdW-DF2": -2.88, "RPBE-D3": -2.45, "HSE06-D3": -3.71, "ωB97M-V": -3.7}, {"member": "bare α-MoO₃(010)", "note": "0.8 per nm²; Hf bonded to the surface's O at 2.36 Å; its class is unchecked against measurements", "r²SCAN+rVV10": -0.62, "rev-vdW-DF2": -0.44, "RPBE-D3": -0.4, "HSE06-D3": -0.68, "ωB97M-V": -0.61}, {"member": "bare bixbyite In₂O₃(111)", "note": "0.6 per nm²; Hf bonded to the surface's O at 1.96 Å, with 1 Hf–Cl bond much stretched; the search also met a lower product of a reaction, at -3.62 eV in r²SCAN+rVV10; its class is unchecked against measurements; its own record has a doubt", "r²SCAN+rVV10": -2.86, "rev-vdW-DF2": -2.38, "RPBE-D3": -2.26, "HSE06-D3": -3.06, "ωB97M-V": -3.02}, {"member": "bare rutile SnO₂(110)", "note": "0.8 per nm²; Hf bonded to the surface's O at 2.08 Å, with 2 Hf–Cl bonds much stretched; the search also met a lower product of a reaction, at -4.23 eV in r²SCAN+rVV10; its class is unchecked against measurements; its own record has a doubt", "r²SCAN+rVV10": -3.27, "rev-vdW-DF2": -2.65, "RPBE-D3": -2.39, "HSE06-D3": -3.46, "ωB97M-V": -3.54}, {"member": "bare hexagonal La₂O₃(0001)", "note": "0.8 per nm²; Hf bonded to the surface's O at 1.89 Å; its class is unchecked against measurements", "r²SCAN+rVV10": -2.9, "rev-vdW-DF2": -2.43, "RPBE-D3": -2.16, "HSE06-D3": -3.36, "ωB97M-V": -2.97}, {"member": "bare monoclinic HfO₂(-111)", "note": "0.8 per nm²; Hf bonded to the surface's O at 1.99 Å, with 1 Hf–Cl bond much stretched; its class is unchecked against measurements; its own record has a doubt", "r²SCAN+rVV10": -3.48, "rev-vdW-DF2": -2.89, "RPBE-D3": -2.49, "HSE06-D3": -3.72, "ωB97M-V": -3.75}, {"member": "bare monoclinic WO₃(001)", "note": "0.9 per nm²; Hf bonded to the surface's O at 2.29 Å; its class is unchecked against measurements", "r²SCAN+rVV10": -1.59, "rev-vdW-DF2": -1.2, "RPBE-D3": -0.54, "HSE06-D3": -1.29, "ωB97M-V": -1.53}], "agreement": {"margin": 0.05, "all methods": {"on_each_member's_sign": {"agree": 16, "disagree": 0}, "on_each_pair's_order": {"agree": 105, "disagree": 6, "too_close_to_tell": 9}}, "rev-vdW-DF2 against r²SCAN+rVV10": {"on_each_member's_sign": {"agree": 16, "disagree": 0}, "on_each_pair's_order": {"agree": 113, "disagree": 0, "too_close_to_tell": 7}, "mean_difference": 0.453, "mean_absolute_difference_as_percent_of_the_mean_size": 15.5, "mean_absolute_difference_in_changes_between_members_as_percent_of_their_mean_size": 13.5}, "RPBE-D3 against r²SCAN+rVV10": {"on_each_member's_sign": {"agree": 16, "disagree": 0}, "on_each_pair's_order": {"agree": 110, "disagree": 1, "too_close_to_tell": 9}, "mean_difference": 0.678, "mean_absolute_difference_as_percent_of_the_mean_size": 23.4, "mean_absolute_difference_in_changes_between_members_as_percent_of_their_mean_size": 27.7}, "HSE06-D3 against r²SCAN+rVV10": {"on_each_member's_sign": {"agree": 15, "disagree": 0}, "on_each_pair's_order": {"agree": 97, "disagree": 2, "too_close_to_tell": 6}, "mean_difference": -0.193, "mean_absolute_difference_as_percent_of_the_mean_size": 8.3, "mean_absolute_difference_in_changes_between_members_as_percent_of_their_mean_size": 15.0}, "ωB97M-V against r²SCAN+rVV10": {"on_each_member's_sign": {"agree": 14, "disagree": 0}, "on_each_pair's_order": {"agree": 88, "disagree": 0, "too_close_to_tell": 3}, "mean_difference": -0.128, "mean_absolute_difference_as_percent_of_the_mean_size": 4.8, "mean_absolute_difference_in_changes_between_members_as_percent_of_their_mean_size": 8.5}}}]}